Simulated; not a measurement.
{"material": "I-42d ZnSnP₂(110) on F-43m ScPdSb(110)", "family": "junctions of semiconductors and insulators", "design": {"substrate": "ScPdSb", "film": "ZnSnP2", "fit": 1}, "method": "One abrupt interface between two stoichiometric slabs in vacuum, at 0 K, with the film strained to the substrate. Indices are on the axes of each space group's standard setting. Each crystal was relaxed beforehand in r²SCAN+rVV10 in VASP. The learned potential PET-MAD ranked its faces and endings, and with D3 chose the arrangement, and but for magnetic metals and some other magnets set the film's thinning and inner displacements and each slab's far face, which DFT holds as they are. r²SCAN+rVV10 in our DFT code (PAW, 480 eV, dipole correction) relaxed up to 6 Å on each side of the interface, and the same atoms of each slab alone, for up to three pairs of endings. The values are those of the pair with the highest work of separation less the cost of its two cuts, which is the potential's less what the bare slabs gain in DFT. Band edges are those of the unstrained bulk crystals in HSE06, plus any spin–orbit shift from r²SCAN in VASP, lined up by the atoms' potentials in each slab's middle, and followed to the interface along any field there.", "check_against_measurements": {"summary": "The valence offsets were compared with published measurements on 103 pairs, whatever face was measured, and the conduction offsets on 40, many of them derived from measured gaps. They were 0.91 and 0.93 eV off (root mean square). Half of the valence offsets were within 0.38 eV, but 19 missed by over 1 eV, and the worst by 3.9 eV. Sorted afterwards, those with a face that is said to be made neutral by a partly filled plane, or with a warning of a field, did no better than predicting no change, and those with a gap of over 6 eV were about 1.2 eV off. The work and the dipole are unchecked. About a fifth of the library was added after this comparison: most of its magnets, ordered alloys and semimetals, every crystal of over 24 atoms, and those with Pr, Nd or a noble gas.", "properties": {"valence offset": {"bar": "missed, with a mean error in a change of 0.92 eV, against a bar of 0.35 and 1.76 for predicting no change", "least_change_taken_as_resolved": "0.95 eV"}, "conduction offset": {"bar": "missed, with a mean error in a change of 0.70 eV, against a bar of 0.35 and 1.42 for predicting no change", "least_change_taken_as_resolved": "0.95 eV"}}}, "known_limit": "Our DFT code often warns that a k-mesh, which is shifted off Γ, lacks the crystal's symmetry. For 107 bulk crystals with that warning, the HSE06 gaps were within 0.1 eV of VASP's. Its effect on the slabs is untested.", "warnings": ["Nothing tests how far the two crystals would react in time, or whether this interface could be grown. Other faces, endings or oxygen contents can give very different values."], "substrate": {"formula": "ScPdSb", "space_group": "F-43m", "lattice_lengths_A": [6.328, 6.328, 6.328], "face": "(110)", "cells_in_the_ending": 1, "outer_planes_before_relaxing": "ScPdSb, ScPdSb at 2.2 Å", "on_the_relaxed_bare_face": "each element's outermost atom lies at a depth of 0.0 Å for Sb, 0.3 Å for Sc and 0.3 Å for Pd", "hse06_gap_eV": 0.4, "r2scan_rvv10_gap_without_spin_orbit_coupling_eV": 0.33, "spin_orbit_coupling_included": true, "bare_ionisation_energy_eV": 3.98, "bare_electron_affinity_eV": 3.58}, "film": {"formula": "ZnSnP2", "space_group": "I-42d", "lattice_lengths_A": [5.631, 5.631, 11.285], "face": "(110)", "cells_in_the_ending": 1, "outer_planes_before_relaxing": "ZnSnP₂, ZnSnP₂ at 2.1 Å", "on_the_relaxed_bare_face": "each element's outermost atom lies at a depth of 0.0 Å for P, 0.7 Å for Sn and 0.7 Å for Zn", "note": "The lattice lengths are the unstrained crystal's, and the bare levels the strained film's.", "hse06_gap_eV": 1.72, "r2scan_rvv10_gap_without_spin_orbit_coupling_eV": 1.29, "spin_orbit_coupling_included": true, "bare_ionisation_energy_eV": 5.55, "bare_electron_affinity_eV": 3.83}, "fit": "2 cells of ZnSnP₂(110) on 3 of ScPdSb(110), with [1-10] along [1-1-2], in 84.9 Å² and 186 atoms; the film is strained by −2.7% and −2.9% in the plane and +2.0% along its normal", "values": {"valence_offset_eV": -0.69, "conduction_offset_eV": 0.63, "work_of_separation_J_per_m2": 1.42, "shortest_distance_across_A": 2.49, "interface_dipole_eV": 0.88, "alignment": "straddling (type I), with the lower conduction edge in ScPdSb and the higher valence edge in ScPdSb"}, "standard_errors": {}, "definitions": {"valence_offset_eV": "The film's valence edge less the substrate's.", "conduction_offset_eV": "The film's conduction edge less the substrate's.", "work_of_separation_J_per_m2": "The energy to part the interface into two relaxed slabs, with the film still strained.", "shortest_distance_across_A": "The shortest distance between an atom of the substrate and one of the film.", "interface_dipole_eV": "How far joining raises the film's levels against the substrate's, from where a common vacuum level puts them."}, "search": ["the learned potential PET-MAD, with D3's dispersion, relaxed 32 placings, and has a work of separation of 1.52 J/m² for this one", "ScPdSb ends, before relaxing and in one cell of its face, in ScPdSb, ScPdSb at 2.2 Å", "ZnSnP₂ ends, before relaxing and in one cell of its face, in ZnSnP₂, ZnSnP₂ at 2.1 Å"], "other_endings": [], "bonding": "shortest distance across 2.49 Å (P–Pd, the film's atom first); contacts within 1.17 times their covalent radii and 0.7 Å of both atoms' shortest: P–Pd 2.4 per nm² at 2.49–2.51 Å, P–Sc 2.4 per nm² at 2.51–2.62 Å, P–Sb 1.2 per nm² at 2.60 Å, Sn–Pd 2.4 per nm² at 2.70–2.82 Å, Zn–Sb 2.4 per nm² at 2.76–2.82 Å, Sn–Sc 2.4 per nm² at 2.93–2.96 Å, Zn–Sc 1.2 per nm² at 3.18 Å", "structure": {"cell_A": [[4.475, 6.328, 0.0], [-8.949, 6.328, 0.0], [0.0, 0.0, 60.48]], "symbols": "Sc Pd Sb Sc Pd Sb Sc Pd Sb Sc Pd Sb Sc Pd Sb Sc Pd Sb Sc Pd Sb Sc Pd Sb Sc Pd Sb Sc Pd Sb Sc Pd Sb Sc Pd Sb Sc Pd Sb Sc Pd Sb Sc Pd Sb Sc Pd Sb Sc Pd Sb Sc Pd Sb Sc Pd Sb Sc Pd Sb Sc Pd Sb Sc Pd Sb Sc Pd Sb Sc Pd Sb Sc Pd Sb Sc Pd Sb Sc Pd Sb Sc Pd Sb Sc Pd Sb Sc Pd Sb P Zn Sn P P Zn Sn P P Zn Sn P P Zn Sn P P Zn Sn P P Zn Sn P P Zn Sn P P Zn Sn P P Zn Sn P P Zn Sn P P Zn Sn P P Zn Sn P P Zn Sn P P Zn Sn P P Zn Sn P P Zn Sn P P Zn Sn P P Zn Sn P P Zn Sn P P Zn Sn P P Zn Sn P P Zn Sn P P Zn Sn P P Zn Sn P", "substrate_atoms": 90, "positions_from_the_learned_potential_A": [[-2.23, 9.43, 7.91], [-4.47, 7.83, 7.89], [-2.23, 6.23, 7.62], [-4.47, 6.32, 9.98], [-2.24, 11.07, 10.05], [-4.47, 9.5, 10.01], [-2.24, 9.49, 12.25], [-4.47, 7.91, 12.25], [-2.24, 6.33, 12.25], [-4.47, 6.33, 14.49], [-2.24, 11.07, 14.49], [-4.47, 9.49, 14.49], [-2.24, 9.49, 16.73], [-4.47, 7.91, 16.73], [-2.24, 6.33, 16.73], [-4.47, 6.33, 18.96], [-6.71, 4.75, 18.96], [-4.47, 9.49, 18.96], [-2.24, 9.49, 21.2], [-4.47, 7.91, 21.2], [-2.24, 6.33, 21.2], [-4.48, 6.31, 23.42], [-2.26, 11.07, 23.45], [-4.49, 9.48, 23.42], [-2.25, 9.44, 25.65], [-4.53, 7.85, 25.61], [-2.21, 6.4, 25.62], [-4.44, 6.32, 28.0], [-2.27, 10.77, 27.89], [-4.67, 9.47, 27.77], [-6.71, 9.43, 7.91], [0.01, 1.5, 7.89], [-6.7, 6.23, 7.62], [-4.47, 12.65, 9.98], [2.24, 4.74, 10.05], [0.0, 3.17, 10.01], [2.24, 3.16, 12.25], [-0.0, 1.58, 12.25], [-6.71, 6.33, 12.25], [-8.95, 6.33, 14.49], [2.24, 4.75, 14.49], [0.0, 3.16, 14.49], [2.24, 3.16, 16.73], [0.0, 1.58, 16.73], [-6.71, 6.33, 16.73], [0.0, 0.0, 18.96], [2.24, 4.75, 18.96], [0.0, 3.16, 18.96], [-6.71, 9.49, 21.2], [0.0, 1.58, 21.2], [-6.71, 6.33, 21.2], [-4.47, 12.64, 23.44], [2.23, 4.74, 23.42], [0.0, 3.15, 23.45], [2.21, 3.16, 25.64], [0.01, 1.53, 25.68], [-6.71, 6.23, 25.75], [4.39, 6.23, 27.84], [2.16, 4.82, 27.94], [0.01, 3.21, 27.84], [-2.23, 3.11, 7.91], [0.01, 7.83, 7.89], [2.25, 6.23, 7.62], [0.0, 6.32, 9.98], [-2.24, 4.74, 10.05], [-4.47, 3.17, 10.01], [-2.24, 3.16, 12.25], [0.0, 7.91, 12.25], [2.24, 6.33, 12.25], [0.0, 6.33, 14.49], [-2.24, 4.75, 14.49], [-4.47, 3.16, 14.49], [-2.24, 3.16, 16.73], [0.0, 7.91, 16.73], [2.24, 6.33, 16.73], [-0.0, 6.33, 18.96], [-2.24, 4.75, 18.96], [-4.47, 3.16, 18.96], [-2.24, 3.16, 21.2], [0.0, 7.91, 21.2], [2.24, 6.33, 21.2], [0.01, 6.35, 23.42], [-2.22, 4.76, 23.42], [-4.47, 3.2, 23.39], [-2.21, 3.21, 25.65], [0.04, 8.0, 25.6], [2.21, 6.33, 25.64], [0.11, 6.57, 27.86], [-2.14, 4.93, 27.81], [-4.29, 3.23, 27.91], [-6.15, 9.29, 52.78], [-1.52, 8.4, 52.16], [3.03, 5.35, 52.21], [-1.55, 6.22, 52.86], [-0.59, 3.2, 50.61], [-0.74, 5.54, 50.71], [-2.91, 2.31, 50.57], [1.5, 6.17, 50.43], [-1.8, 6.2, 48.64], [2.69, 5.49, 48.5], [-1.8, 8.67, 48.5], [-6.17, 9.49, 48.43], [1.64, 6.34, 46.58], [-2.92, 2.34, 46.49], [-0.69, 5.51, 46.49], [-0.7, 3.04, 46.4], [-6.3, 9.36, 44.55], [-1.8, 8.67, 44.46], [2.67, 5.51, 44.46], [-1.72, 6.34, 44.37], [-0.6, 3.18, 42.52], [-0.68, 5.5, 42.43], [-2.93, 2.35, 42.43], [1.54, 6.2, 42.34], [-1.82, 6.2, 40.49], [2.67, 5.5, 40.4], [-1.81, 8.67, 40.4], [-6.19, 9.51, 40.3], [1.64, 6.34, 38.46], [-2.92, 2.34, 38.36], [-0.69, 5.51, 38.37], [-0.7, 3.04, 38.27], [-6.3, 9.36, 36.43], [-1.8, 8.67, 36.33], [2.67, 5.51, 36.33], [-1.72, 6.34, 36.24], [-0.58, 3.19, 34.4], [-0.64, 5.51, 34.34], [-2.9, 2.33, 34.3], [1.56, 6.19, 34.18], [-1.84, 6.25, 32.49], [2.57, 5.53, 32.11], [-1.76, 8.74, 32.28], [-6.19, 9.52, 32.12], [1.47, 6.02, 30.03], [1.35, 8.37, 30.15], [-1.12, 5.44, 30.26], [-0.9, 2.9, 30.24], [-3.91, 2.96, 52.78], [0.71, 2.07, 52.16], [-3.68, 5.35, 52.21], [-8.26, 6.22, 52.86], [-2.83, 9.53, 50.61], [-7.45, 5.54, 50.71], [-5.15, 8.64, 50.57], [-5.21, 6.17, 50.43], [-8.51, 6.2, 48.64], [-4.02, 5.49, 48.5], [0.44, 2.35, 48.5], [-3.94, 3.17, 48.43], [-5.07, 6.34, 46.58], [-5.15, 8.67, 46.49], [-7.4, 5.51, 46.49], [-2.94, 9.36, 46.4], [-4.06, 3.04, 44.55], [0.44, 2.34, 44.46], [-4.04, 5.51, 44.46], [-8.43, 6.34, 44.37], [-2.84, 9.51, 42.52], [-7.39, 5.5, 42.43], [-5.16, 8.67, 42.43], [-5.18, 6.2, 42.34], [-8.53, 6.2, 40.49], [-4.04, 5.5, 40.4], [0.43, 2.35, 40.4], [-3.95, 3.18, 40.3], [-5.07, 6.34, 38.46], [-5.15, 8.67, 38.36], [-7.4, 5.51, 38.37], [-2.94, 9.36, 38.27], [-4.06, 3.04, 36.43], [0.44, 2.34, 36.33], [-4.04, 5.51, 36.33], [-8.43, 6.34, 36.24], [-2.84, 9.5, 34.42], [-7.43, 5.48, 34.33], [-5.17, 8.68, 34.28], [-5.22, 6.19, 34.25], [-8.61, 6.15, 32.43], [-4.02, 5.48, 32.37], [0.45, 2.27, 32.3], [-3.87, 3.14, 32.15], [-4.97, 6.32, 30.46], [-4.86, 8.61, 30.39], [-7.41, 5.81, 30.25], [-2.75, 9.58, 30.13]], "relaxed_positions_A": [[-2.23, 9.43, 7.91], [-4.47, 7.83, 7.89], [-2.23, 6.23, 7.62], [-4.47, 6.32, 9.98], [-2.24, 11.07, 10.05], [-4.47, 9.5, 10.01], [-2.24, 9.49, 12.25], [-4.47, 7.91, 12.25], [-2.24, 6.33, 12.25], [-4.47, 6.33, 14.49], [-2.24, 11.07, 14.49], [-4.47, 9.49, 14.49], [-2.24, 9.49, 16.73], [-4.47, 7.91, 16.73], [-2.24, 6.33, 16.73], [-4.47, 6.33, 18.96], [-6.71, 4.75, 18.96], [-4.47, 9.49, 18.96], [-2.24, 9.49, 21.2], [-4.47, 7.91, 21.2], [-2.24, 6.33, 21.2], [-4.49, 6.31, 23.42], [-2.26, 11.07, 23.46], [-4.5, 9.48, 23.42], [-2.27, 9.44, 25.68], [-4.53, 7.85, 25.61], [-2.22, 6.39, 25.62], [-4.41, 6.36, 28.02], [-2.29, 10.69, 28.01], [-4.74, 9.45, 27.8], [-6.71, 9.43, 7.91], [0.01, 1.5, 7.89], [-6.7, 6.23, 7.62], [-4.47, 12.65, 9.98], [2.24, 4.74, 10.05], [0.0, 3.17, 10.01], [2.24, 3.16, 12.25], [0.0, 1.58, 12.25], [-6.71, 6.33, 12.25], [-8.95, 6.33, 14.49], [2.24, 4.75, 14.49], [0.0, 3.16, 14.49], [2.24, 3.16, 16.73], [0.0, 1.58, 16.73], [-6.71, 6.33, 16.73], [0.0, 0.0, 18.96], [2.24, 4.75, 18.96], [0.0, 3.16, 18.96], [-6.71, 9.49, 21.2], [0.0, 1.58, 21.2], [-6.71, 6.33, 21.2], [-4.48, 12.64, 23.44], [2.23, 4.75, 23.41], [-0.0, 3.15, 23.45], [2.21, 3.16, 25.63], [0.0, 1.51, 25.68], [-6.71, 6.21, 25.79], [4.35, 6.24, 27.87], [2.14, 4.86, 27.88], [0.0, 3.23, 27.8], [-2.23, 3.11, 7.91], [0.01, 7.83, 7.89], [2.25, 6.23, 7.62], [0.0, 6.32, 9.98], [-2.24, 4.74, 10.05], [-4.47, 3.17, 10.01], [-2.24, 3.16, 12.25], [0.0, 7.91, 12.25], [2.24, 6.33, 12.25], [0.0, 6.33, 14.49], [-2.24, 4.75, 14.49], [-4.47, 3.16, 14.49], [-2.24, 3.16, 16.73], [0.0, 7.91, 16.73], [2.24, 6.33, 16.73], [0.0, 6.33, 18.96], [-2.24, 4.75, 18.96], [-4.47, 3.16, 18.96], [-2.24, 3.16, 21.2], [0.0, 7.91, 21.2], [2.24, 6.33, 21.2], [-0.0, 6.36, 23.43], [-2.22, 4.75, 23.41], [-4.48, 3.2, 23.4], [-2.23, 3.22, 25.67], [0.02, 8.0, 25.62], [2.2, 6.34, 25.63], [0.08, 6.59, 27.89], [-2.14, 4.95, 27.81], [-4.28, 3.24, 27.96], [-6.11, 9.28, 52.81], [-1.49, 8.39, 52.18], [3.06, 5.34, 52.23], [-1.52, 6.22, 52.88], [-0.56, 3.19, 50.64], [-0.71, 5.54, 50.73], [-2.87, 2.31, 50.59], [1.54, 6.16, 50.46], [-1.76, 6.19, 48.67], [2.72, 5.48, 48.52], [-1.76, 8.67, 48.53], [-6.14, 9.49, 48.45], [1.67, 6.34, 46.61], [-2.88, 2.33, 46.51], [-0.65, 5.5, 46.52], [-0.67, 3.03, 46.42], [-6.26, 9.36, 44.58], [-1.76, 8.66, 44.48], [2.7, 5.5, 44.48], [-1.68, 6.34, 44.39], [-0.56, 3.17, 42.54], [-0.64, 5.5, 42.45], [-2.89, 2.34, 42.45], [1.57, 6.19, 42.36], [-1.79, 6.19, 40.51], [2.71, 5.49, 40.42], [-1.77, 8.67, 40.42], [-6.16, 9.5, 40.33], [1.67, 6.34, 38.48], [-2.88, 2.33, 38.39], [-0.65, 5.5, 38.39], [-0.67, 3.03, 38.3], [-6.26, 9.36, 36.45], [-1.76, 8.66, 36.36], [2.7, 5.5, 36.36], [-1.68, 6.34, 36.27], [-0.54, 3.2, 34.43], [-0.62, 5.51, 34.36], [-2.86, 2.32, 34.35], [1.59, 6.17, 34.21], [-1.8, 6.24, 32.49], [2.56, 5.54, 32.12], [-1.66, 8.72, 32.26], [-6.19, 9.52, 32.14], [1.49, 5.99, 30.02], [1.38, 8.34, 30.2], [-1.11, 5.38, 30.27], [-0.85, 2.84, 30.22], [-3.88, 2.95, 52.81], [0.75, 2.07, 52.18], [-3.65, 5.34, 52.23], [-8.23, 6.22, 52.88], [-2.79, 9.52, 50.64], [-7.42, 5.54, 50.73], [-5.11, 8.63, 50.59], [-5.17, 6.16, 50.46], [-8.48, 6.19, 48.67], [-3.99, 5.48, 48.52], [0.47, 2.34, 48.53], [-3.9, 3.16, 48.45], [-5.04, 6.34, 46.61], [-5.12, 8.66, 46.51], [-7.36, 5.5, 46.52], [-2.9, 9.36, 46.42], [-4.02, 3.03, 44.58], [0.47, 2.33, 44.48], [-4.01, 5.5, 44.48], [-8.39, 6.34, 44.39], [-2.8, 9.5, 42.54], [-7.36, 5.5, 42.45], [-5.13, 8.67, 42.45], [-5.14, 6.19, 42.36], [-8.5, 6.19, 40.51], [-4.0, 5.49, 40.42], [0.47, 2.34, 40.42], [-3.92, 3.17, 40.33], [-5.04, 6.34, 38.48], [-5.12, 8.66, 38.39], [-7.36, 5.5, 38.39], [-2.9, 9.36, 38.3], [-4.02, 3.03, 36.45], [0.47, 2.33, 36.36], [-4.01, 5.5, 36.36], [-8.39, 6.34, 36.27], [-2.79, 9.48, 34.39], [-7.41, 5.46, 34.35], [-5.14, 8.68, 34.29], [-5.2, 6.18, 34.27], [-8.61, 6.14, 32.47], [-3.99, 5.49, 32.42], [0.46, 2.27, 32.33], [-3.79, 3.15, 32.18], [-4.94, 6.3, 30.47], [-4.88, 8.59, 30.42], [-7.39, 5.92, 30.28], [-2.82, 9.67, 30.23]], "largest_force_eV_per_A": 0.047}, "run_times": ["structure search with the learned potential PET-MAD and D3 (186 atoms): 318 s on 16 vCPUs (AMD EPYC).", "r²SCAN+rVV10 potentials and edges of a bulk crystal in our DFT code, 2 runs (3 to 8 atoms): 7 to 10 s each on 16 vCPUs (AMD EPYC, Intel Xeon).", "HSE06 band edges of a bulk crystal in our DFT code, 2 runs (3 to 8 atoms): 9 s each on 16 vCPUs (AMD EPYC).", "r²SCAN+rVV10 relaxation of a slab in our DFT code, 3 runs (90 to 186 atoms): 50 to 661 s each on 16 vCPUs (AMD EPYC, Intel Xeon).", "r²SCAN+rVV10 single point of a slab in our DFT code, 3 runs (90 to 186 atoms): 60 to 372 s each on 16 vCPUs (AMD EPYC, Intel Xeon)."]}